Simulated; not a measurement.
{"reaction": "Hf(CH3)2Cp2 + cyclo[OSiH2OSiH2OSiH2] → Hf(OSiH2OSiH2OSiH2CH3)(CH3)Cp2", "site": "cyclo[OSiH2OSiH2OSiH2] stands for a siloxane ring of three Si. The surface is silica.", "what": "Exchange, which opens the ring. It breaks Hf–C and Si–O, and makes Hf–O and Si–C.", "abbreviations": {"Cp": "cyclopentadienyl, C5H5"}, "about": "In area-selective deposition, unwanted growth often starts at a few sites or flaws of the surface that should stay bare. This is one first reaction at such a site, of a precursor, a fragment of one, an inhibitor, a co-reactant or a by-product. The second reactant is a small molecule that stands for one site of a surface, and its other groups only cap the bonds that would go on into the solid. It's free in the gas, so it lacks the solid's stiffness, crowding and neighbouring sites, and a cap that bends round and binds can set a value or a trend. Each molecule is taken as a monomer, though some dimerise, as many of Al's do. The entropies and rates are those of two free molecules, so they don't give a chance of sticking to a surface. The reaction was listed by rule, so the same pair may react faster in another way, and its molecules may never have been made. A complex may be held by a cap, and needn't be the lowest. Formulas show which atoms were joined at the start, and no multiple bonds.", "method": {"program": "PySCF 2.15.1, in Gaussian basis sets with density fitting. Elements beyond Kr have scalar-relativistic core potentials, and lighter ones no relativity.", "search": "The learned potential OrbMol-v2 searched each molecule's shapes, conformers and spins. It sought the path from random guesses with the bonds half made, and by drawing the free molecules together, and followed each saddle down on both sides. Isomers of one complex are taken to interconvert freely.", "structures": "The lowest few forms of each molecule and the lowest path's saddles were relaxed in ωB97X-D3(BJ), in def2-TZVP with def2-SVP on C and H. So were that path's intermediates, and the reactants' complex and the deepest one where the potential binds them by over 34 kJ/mol, in one whole spin. That functional also gave the harmonic vibrations (by finite differences), the dipoles, the Mayer bond orders and the Hirshfeld charges, whose free atoms are spherical, spin-restricted Hartree–Fock ones.", "energies": "Single points on those structures in def2-TZVPD, with no counterpoise correction. ωB97M-V is the main method, and each molecule has the spin that is lowest in it. Open shells are unrestricted, and so is a singlet saddle, pair's complex or molecule with a partly filled d shell, where ωB97X-D3(BJ) finds that lower. Those states were tested for stability only in that functional, from which the others start. The d⁰ molecules of Cr, Ru and Os were tested too, unless a doubt says otherwise, but are taken as open shells only where all four functionals prefer that by 8 kJ/mol or more, since exact exchange favours it. Other singlet molecules are restricted and untested. r²SCAN has no exact exchange, and usually puts barriers too low. Spin–orbit coupling is left out, but for the levels of free O, OH and halogen atoms, which are from separate first-order PBE0 runs in our DFT code.", "thermal_terms": "Ideal gases at 1 bar, of rigid rotors with unscaled harmonic vibrations, each in one conformer. The entropy of modes under about 100 cm⁻¹ is damped by Grimme's formula. All the methods share these terms.", "rates": "Transition-state theory from the free reactants over each saddle, with Eckart's tunnelling. That is in series with their meeting, as hard spheres 5 Å across, and with the products' parting, by detailed balance with such a meeting (or for a single product, with its falling apart at kT/h). They're forward rates, in the limit of high pressure, with any complex in a steady state. An error of 10 kJ/mol changes one eightfold at 300 °C. The shared entropies' error can be tenfold too, and isn't in the spread."}, "known_errors": ["Against measurements on small molecules, ωB97M-V missed three of our five marks. Its reaction enthalpies are off by 7 kJ/mol on average (8%) in 27 cases with no transition metal, which passed, and by 20 (24%) in 14 with one, which missed. Its 16 rates of abstraction are off threefold on average, which passed. Its 12 other rates are off twentyfold, and their changes between like cases by 106%, which missed. The worst are its only two of transition metals: Ti(NMe2)4 with NH3 is ten million times too slow, for no known reason, and Fe(CO)4 with H2, which changes spin, 20,000 times too fast. Its 20 activation energies are off by 7 kJ/mol (42%), which missed. In that order CCSD(T), which lacks that Ti case, is off by 6%, 16%, elevenfold, eightfold and 21%. Four more cases have no calculated rate. Nearly all the rates are of silanes and germanes, and none is of Mo, W, Ru, Rh or Ir, nor of an exchange between centres, a silylation, an addition to an oxo or a transfer of O.", "In 47 random cases with a rate, most of them small, a separate search from other random starts gave one over ten times higher in 1 (2%), by 300,000 times, and over ten times lower in 2.", "DFT refines only the potential's lowest saddle for a stage, unless that fails. ", "No site's model was checked against a measurement on a surface. So a small difference between two sites may be chance."], "molecules": {"Hf(CH3)2Cp2": {"spin": "singlet", "reacting_bonds": ["Hf–C 2.25 Å, order 1.07"], "charges_e": ["Hf +0.53"], "dipole_D": 1.9, "symmetry_number": 2}, "cyclo[OSiH2OSiH2OSiH2]": {"spin": "singlet", "reacting_bonds": ["Si–O 1.64 Å, order 1.11"], "charges_e": ["Si +0.51"], "dipole_D": 0.0, "symmetry_number": 6}, "Hf(OSiH2OSiH2OSiH2CH3)(CH3)Cp2": {"spin": "singlet", "reacting_bonds": ["Hf–O 1.99 Å, order 0.86", "Si–C 1.86 Å, order 1.12"], "charges_e": ["Hf +0.58", "Si +0.41"], "dipole_D": 2.55, "symmetry_number": 1}}, "the_parted_bond_in_the_product": "Hf–C 4.88 Å, order 0.00", "reaction_enthalpy_at_298_K_kJ_mol": {"ωB97M-V": -109.2, "PW6B95-D3(BJ)": -114.3, "PBE0-D3(BJ)": -112.3, "r²SCAN-D4": -108.7, "range": "5.6 kJ/mol, 5% of their mean size", "signs": "agree"}, "of_which_zero_point_kJ_mol": 5.8, "reaction_entropy_at_298_K_J_mol_K": -164.4, "ωB97M-V_reaction_free_energy_at_1_bar_kJ_mol": {"100 °C": -46.5, "200 °C": -28.0, "300 °C": -9.5, "400 °C": 9.2}, "paths": [{"whole_spin": "singlet", "tries": 208, "path": "The lowest found. A lower one may exist.", "stages": [{"imaginary_mode_cm-1": "101i", "enthalpy_over_the_free_reactants_at_298_K_kJ_mol": {"ωB97M-V": 68.2, "PW6B95-D3(BJ)": 53.3, "PBE0-D3(BJ)": 68.9, "r²SCAN-D4": 77.2, "range": "23.9 kJ/mol, 36% of their mean size", "signs": "agree"}, "of_which_zero_point_kJ_mol": 16.8, "entropy_at_298_K_J_mol_K": -228.4, "parting": ["Hf–C 2.53 Å, order 0.54", "Si–O 1.71 Å, order 0.82"], "forming": ["Hf–O 2.28 Å, order 0.27", "Si–C 2.28 Å, order 0.51"], "charge_on_the_first_reactants_atoms_e": 0.14, "structure_Å": "Hf 0.00 0.00 0.00; C -0.11 -2.26 0.49; H 0.84 -2.58 0.97; H -0.23 -2.94 -0.37; H -0.92 -2.51 1.20; C -1.30 1.95 -0.97; H -2.05 2.68 -0.65; H -1.24 2.01 -2.07; H -0.37 2.41 -0.60; C -0.72 1.57 1.86; H -1.48 2.33 1.63; C 0.67 1.72 1.69; H 1.19 2.61 1.34; C 1.29 0.50 2.10; H 2.35 0.29 2.12; C 0.27 -0.38 2.50; H 0.41 -1.39 2.87; C -0.98 0.27 2.32; H -1.97 -0.16 2.53; C 2.25 -0.77 -0.78; H 2.82 -1.42 -0.12; C 2.31 0.65 -0.82; H 2.93 1.28 -0.20; C 1.41 1.09 -1.81; H 1.22 2.13 -2.09; C 0.80 -0.05 -2.40; H 0.05 -0.04 -3.19; C 1.34 -1.20 -1.78; H 1.09 -2.23 -2.01; O -1.98 -0.74 -0.87; Si -3.08 0.56 -0.70; H -3.23 1.12 0.65; H -3.42 1.27 -1.95; O -4.50 -0.41 -0.63; Si -5.04 -1.28 -1.89; H -5.59 -0.44 -2.99; H -6.04 -2.27 -1.44; O -3.69 -2.05 -2.47; Si -2.37 -2.24 -1.51; H -1.26 -2.67 -2.38; H -2.69 -3.19 -0.44"}]}], "rates": {"°C": [100, 200, 300, 400], "log10_rate_constant_cm3_per_molecule_and_s": {"ωB97M-V": [-27.9, -25.6, -24.1, -23.1], "PW6B95-D3(BJ)": [-25.8, -24.0, -22.8, -21.9], "PBE0-D3(BJ)": [-27.9, -25.7, -24.2, -23.1], "r²SCAN-D4": [-29.1, -26.6, -25.0, -23.8], "range": [3.3, 2.6, 2.2, 1.9]}, "ωB97M-V_log10_chance_per_collision": [-18.2, -16.0, -14.6, -13.5], "ωB97M-V_limited_at_300_°C_by": "a saddle", "ωB97M-V_tunnelling_factor_at_the_highest_saddle": [1.0, 1.0, 1.0, 1.0]}, "run_times": ["search over shapes, conformers and spins, with the learned potential OrbMol-v2, 2 runs (29 to 41 atoms): 193 to 586 s each on 16 vCPUs (AMD EPYC, Intel Xeon).", "ωB97X-D3(BJ) relaxations and vibrations, and single points in four functionals, in PySCF, 2 runs (12 to 29 atoms): 376 to 4,411 s each on 8 vCPUs (AMD EPYC).", "search over shapes, conformers and spins, with the learned potential OrbMol-v2 (12 atoms): 23 s on 4 vCPUs (Intel Xeon).", "ωB97X-D3(BJ) relaxations and vibrations, and single points in four functionals, in PySCF (41 atoms): 10,797 s on 32 vCPUs (AMD EPYC).", "search for a reaction's path, with the learned potential OrbMol-v2, 2 runs (41 atoms): 1,989 to 4,535 s each on 16 vCPUs (AMD EPYC, Intel Xeon).", "ωB97X-D3(BJ) saddle search and vibrations, and single points in four functionals, in PySCF (41 atoms): 10,978 s on 32 vCPUs (AMD EPYC)."]}